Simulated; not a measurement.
{"formula": "La2ZrTe5", "space_group": "Pnma", "property": "orbital make-up of the electronic states", "method": {"name": "r²SCAN+rVV10, with Löwdin's projections of the states", "program": "our DFT code", "known_error": "In our tests on 61 crystals, our DFT code and VASP agreed within 0.05 eV on a centre and 1 point on a share nine times in ten, but another choice of orbitals often changes a share by 10 to 60% of itself, and typically moves a centre by 0.1 eV, or by 0.3 for an early metal's d and 0.7 for a metal's p."}, "notes": ["Our DFT code projects the states on free atoms' orbitals, made orthogonal by Löwdin's method, and our own script averages over energy, so counts and shares are approximate.", "A shell's centre is the mean energy of the middle 80% of its filled states, over all its element's atoms, and its marks are the means around their 10% and 90% points. Its count includes its share of the bonds, so a formally empty shell has one too.", "Energies are from the valence-band top, and states are counted down to −12 eV, or −17 for La 5d, Zr 4d, Te 5s and Te 5p. A shell may have gaps between its marks, so its centre is a mean and needn't be a level. Weight in a distant band can pull a mark far out, and the centre too.", "The shares of the highest filled and the lowest empty state are means over any states that are degenerate with them. Those within 0.3 eV can differ, since a flatter band nearby can outweigh that state.", "The rest of the states lies in shells that aren't named, such as most elements' outer s, or in no orbital, as between the atoms. Most metals' empty p shells aren't projected on, so their neighbours' counts and shares take in part of that weight.", "The d shell of La is wide enough to take in part of the neighbours' states, so its weight in the filled states can be too high.", "The f shell of La is empty in the free atom, so its count is mixed in from other states, and its weight in the filled states depends much on the projection.", "r²SCAN puts the empty f levels of La too low, so their share of the lowest empty states can be too high.", "These states are calculated without spin–orbit coupling, which would split Te 5p.", "The remaining notes are on the crystal's structure and ground state.", "Without spin–orbit coupling, a narrow gap in r²SCAN+rVV10 of a compound of Sb, Te, Hg or Tl can be too wide as well as too narrow.", "With spin–orbit coupling a gap in r²SCAN+rVV10 is usually too narrow, so it needn't be nearer the real one than the gap without."], "caution": "The crystal's structure or ground state is in some doubt; see the notes after the results.", "structure": {"cell": {"a": 12.995, "b": 9.121, "c": 8.312}, "sites": [["La", "8d", 0.1748, 0.0032, 0.0485], ["Zr", "4c", 0.4916, 0.25, 0.0789], ["Te", "4c", 0.2096, 0.25, 0.3327], ["Te", "4c", 0.3134, 0.25, 0.8494], ["Te", "4c", 0.4941, 0.25, 0.4462], ["Te", "8d", 0.0788, 0.0388, 0.6727]], "relaxed_in": "r²SCAN+rVV10", "starting_structure": "a guess, made by putting other elements into another crystal's structure, and relaxing or resizing it with learned potentials"}, "values": {"filled_shells": {"La 5d": {"electrons_per_atom": 1.9, "centre_eV": null, "lower_mark_eV": null, "upper_mark_eV": -1.3}, "La 4f": {"electrons_per_atom": 0.2, "centre_eV": -1.81, "lower_mark_eV": -4.5, "upper_mark_eV": -0.7}, "Zr 4d": {"electrons_per_atom": 2.8, "centre_eV": -2.66, "lower_mark_eV": null, "upper_mark_eV": -1.0}, "Te 5s": {"electrons_per_atom": 1.7, "centre_eV": -11.05, "lower_mark_eV": -11.7, "upper_mark_eV": -9.7}, "Te 5p": {"electrons_per_atom": 4.4, "centre_eV": -2.69, "lower_mark_eV": -4.4, "upper_mark_eV": -1.0}}, "shares_within_0.3_eV_of_the_valence_band_top_percent": {"Te 5p": 82, "Zr 4d": 6, "La 5d": 5, "La 4f": 3, "the rest": 4}, "shares_within_0.3_eV_of_the_conduction_band_bottom_percent": {"La 5d": 40, "Zr 4d": 35, "La 4f": 9, "Te 5p": 8, "Te 5s": 1, "the rest": 7}, "shares_of_the_highest_filled_state_percent": {"Te 5p": 88, "La 5d": 4, "La 4f": 2, "Zr 4d": 2, "the rest": 4}, "shares_of_the_lowest_empty_state_percent": {"La 5d": 66, "La 4f": 9, "Te 5p": 8, "Zr 4d": 7, "Te 5s": 3, "the rest": 8}}, "ground_state": {"method": "r²SCAN+rVV10", "program": "our DFT code", "energy_above_hull_meV_per_atom": 0, "magnetic_order": "none"}, "notes_on_the_results": {"notes": ["Part of La 5d lies far down, among the s bands, which pull its lower mark down to −9.6 eV, and can pull its centre too, which comes out at −3.31 eV, so neither is given as a value.", "Part of Zr 4d lies far down, among the s bands, which pull its lower mark down to −7.3 eV, so that isn't given as a value.", "The remaining notes are on the crystal's structure and ground state.", "The ground state's band edges weren't searched for again with spin–orbit coupling, so its gap with that may be too wide."]}, "run_times": {"this_property": ["Our DFT code, r²SCAN+rVV10 single point with density of states (32 atoms, 48 k-points, 210-point k-mesh for the density of states): 2.5 min on 16 vCPUs (AMD EPYC)."]}}